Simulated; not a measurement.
{"property": "structure and energy of a dislocation's core", "host": "SiC", "host_structure": "zinc-blende", "dislocation": "90° Shockley partial", "burgers_vector": "1/6⟨112⟩, 1.78 Å long", "line": "⟨110⟩", "glide_plane": "{111}", "form": "glide set, with the single-period reconstruction", "series": "The 90° Shockley partial by host and by form, and the dislocations of 3C-SiC.", "cell": "A periodic cell of 288 atoms, 6.2 Å long along the line, has two straight dislocations of opposite sign, joined by a ribbon of intrinsic stacking fault. Each lies 15 Å from the nearest other, and the cell was strained to cancel its mean stress, except along the line. The two cores are chemically unlike.", "method": "Plane-wave PAW DFT, at 0 K, with no vibrations or spin–orbit coupling. Every run has a cutoff of 330 eV (the middle of its fade, and below the program's default for many elements) and Gaussian smearing of 0.01 eV. r²SCAN relaxed the structures, at its own lattice. The values in HSE06 and a dielectric-dependent r²SCAN hybrid (15.3% exact exchange, which is 1/ε∞ in r²SCAN) are single points on those. Each supercell's energy follows the DFT code's search for lower electronic states, magnetic ones included. Forces are under 0.005 eV/Å on a 1×1×2 k-mesh that is shifted by a quarter step. The final energies and bands are on Γ-centred meshes, of 1×1×6 in r²SCAN, and 1×1×4 in HSE06 and the dielectric-dependent r²SCAN hybrid.", "search": "Classical potentials, fitted to other crystals of this sort or to this one, relaxed 708 starts from elasticity, some after heating. DFT relaxed 3 of their low or well-known forms. The learned potential PET-MAD then relaxed 320 random leaps from the lowest, and DFT relaxed 1 of its other forms. Only neutral, stoichiometric cells of this period were tried.", "definition": "Energies are for each Å of one dislocation, as the mean of the two. The excess is over the same atoms in the perfect crystal, and depends on this cell. The core's energy is that less the array's anisotropic elastic energy and the fault's, such that a lone dipole of width d along x has 2 E_core + 2 K ln(d/b) + γd. So it depends on the choice of b as the core's radius. The excess volume is the cell's over the crystal's for the same atoms, at the crystal's length along the line. Forms are compared by the core's energy, with r²SCAN's elastic and fault energies in every method.", "known_errors": "This kind of calculation missed its check against measurements. Only 4 of 11 HSE06 level depths were within a factor of 1.5 (median error 61%), and those of partials in CdTe, ZnSe and GaN, which charge each other in these cells, were 680–850% too deep. r²SCAN matched 9 of 11 imaged forms, no better than guessing, missing AlN's edge and GaN's mixed core. Two spacings in CdTe were 1% and 11% too wide. Energies and bond lengths are unchecked. For the lowest forms of 12 partials and Lomer dislocations, a cell with 1.8 times the atoms changed the core's energy by 0.005 eV/Å (2%) on average, and the array's HSE06 gap by 0.05 eV (5%). Split and metallic cores can change several times as much. In 19 random cases, twice as many leaps from another seed found a lower form twice, by up to 0.015 eV/Å (4%), and once missed the first search's, by 0.07 eV/Å (12%). In 58 tests of r²SCAN, PBEsol and RPBE on small cells, these settings gave forces within 0.5% of those at 600 eV with the default cores.", "excess_energy_eV_per_ang": {"r²SCAN": 1.42, "HSE06": 1.397, "dielectric-dependent r²SCAN hybrid": 1.456}, "agreement": "They span 0.059 eV/Å, or 4% of their mean size.", "in_r²SCAN": {"core_energy_eV_per_ang": 0.637, "elastic_energy_eV_per_ang": 0.774, "prefactor_K_eV_per_ang": 0.378, "fault_energy_mJ_per_m2": 15, "excess_volume_ang3_per_ang": 0.4, "crystal": {"lattice_ang": {"a": 4.356}, "stiffness_GPa": {"C11": 413, "C12": 134, "C44": 260}}}, "forms": {"energy_over_r²SCAN's_lowest_form_eV_per_ang": {"glide set, with the double-period reconstruction": {"r²SCAN": 0.0, "HSE06": 0.0, "dielectric-dependent r²SCAN hybrid": 0.0}, "glide set, with the single-period reconstruction": {"r²SCAN": 0.083, "HSE06": 0.083, "dielectric-dependent r²SCAN hybrid": 0.084}}, "agreement": "No method puts another form more than 0.005 eV/Å below r²SCAN's lowest.", "starts_that_gave_no_form_of_their_own": {"glide set, unreconstructed": "It became like the form: glide set, with the single-period reconstruction."}}, "Kohn_Sham_levels": {"about": "In eV above the perfect crystal's valence edge, as the potential at the atoms farthest from the cores places it, and at the mesh's k-points. Each lowest_empty_level includes any fall that r²SCAN finds on a mesh with 3×3 points across the line, which catches valleys away from Γ. They include the shifts from the array's strain and its fault. Where has_gap is false, bands overlap or are partly filled. bands has up to four filled and four empty ones that reach into the gap (in a magnetic cell each is one spin's), each as its lowest and highest level, its filling, and at its end nearest mid-gap its shares within 2.3 bonds of the C core and the Si core (where an even spread gives 0.12).", "r²SCAN": {"crystal's_gap": 1.72, "highest_filled_level": 0.54, "lowest_empty_level": 1.77, "has_gap": true}, "HSE06": {"crystal's_gap": 2.23, "highest_filled_level": 0.55, "lowest_empty_level": 2.28, "has_gap": true, "bands": [[0.1, 0.27, 1.0, 0.0, 0.81], [0.27, 0.55, 1.0, 0.01, 0.71]]}, "dielectric-dependent r²SCAN hybrid": {"crystal's_gap": 2.6, "highest_filled_level": 0.56, "lowest_empty_level": 2.65, "has_gap": true}}, "structure_in_r²SCAN": {"about": "z is along the line, and y normal to {111}. The atoms nearest to a core are given as element, x, y and z in Å from its middle, and Löwdin charge in e (less the cell's mean). Atoms count as bonded within 1.2 times the crystal's bond, and like ones that share no unlike neighbour within 1.22 times their covalent radii's sum and 1.4 bonds (1.5 if both lack a neighbour). A core is named after the element of most of its oddly bonded atoms.", "cell_ang": [[15.08, -15.14, 0.02], [16.88, 15.14, 0.07], [0.0, 0.0, 6.16]], "C core": {"period_ang": 3.08, "in_6.16_ang_of_line": {"rings_of_3_4_5_or_7_atoms": {"5": 2, "7": 6}, "atoms_without_their_four_usual_neighbours": {"C bonded to 1 C and 3 Si": 4}}, "shortest_and_longest_bonds_ang": {"Si–C": [1.82, 1.99], "C–C": [1.71, 1.71]}, "least_and_greatest_bond_angle_deg": [96, 134], "least_and_greatest_Voronoi_volume_percent_over_the_crystal's": [-8.4, 6.5], "electron's_potential_energy_around_it_over_the_far_atoms'_eV": -0.08, "atoms": ["C -0.70 -0.14 4.16 -0.77", "C -0.70 -0.14 1.08 -0.77", "C 0.89 -0.13 0.44 -0.78", "C 0.89 -0.13 3.52 -0.78", "Si -1.51 0.63 5.80 1.03", "Si -1.51 0.63 2.72 1.03", "Si 1.70 0.63 4.95 1.03", "Si 1.70 0.63 1.87 1.03", "Si -1.13 -1.97 1.37 1.07", "Si -1.13 -1.97 4.45 1.07", "Si 1.31 -1.96 0.08 1.06", "Si 1.31 -1.96 3.16 1.06", "C -0.36 -2.65 2.94 -1.09", "C -0.36 -2.65 6.02 -1.09", "C -1.30 2.53 2.95 -1.01", "C -1.30 2.53 6.03 -1.01", "C 1.52 2.53 4.72 -1.03", "C 1.52 2.53 1.64 -1.03", "Si 0.55 3.13 3.13 1.02", "Si 0.55 3.13 0.05 1.02", "C 2.19 -2.56 4.69 -1.06", "C 2.19 -2.56 1.60 -1.06", "C -3.38 0.06 2.85 -1.03", "C -3.38 0.06 5.93 -1.03", "C 3.57 0.05 4.83 -1.05", "C 3.57 0.05 1.75 -1.05"]}, "Si core": {"period_ang": 3.08, "in_6.16_ang_of_line": {"rings_of_3_4_5_or_7_atoms": {"5": 2, "7": 6}, "atoms_without_their_four_usual_neighbours": {"Si bonded to 3 C and 1 Si": 4}}, "shortest_and_longest_bonds_ang": {"Si–C": [1.84, 2.02], "Si–Si": [2.4, 2.4]}, "least_and_greatest_bond_angle_deg": [94, 134], "least_and_greatest_Voronoi_volume_percent_over_the_crystal's": [-5.6, 13.0], "electron's_potential_energy_around_it_over_the_far_atoms'_eV": 0.0, "atoms": ["Si 1.00 1.01 1.27 0.74", "Si 1.00 1.01 4.35 0.74", "Si -1.22 1.03 0.34 0.77", "Si -1.22 1.03 3.42 0.77", "C 1.78 0.25 2.85 -1.01", "C 1.78 0.25 5.94 -1.01", "C -2.00 0.28 1.85 -1.03", "C -2.00 0.28 4.93 -1.03", "Si 1.39 -1.60 3.03 1.01", "Si 1.39 -1.60 6.11 1.01", "C -0.56 -2.13 0.08 -0.99", "C -0.56 -2.13 3.16 -0.99", "Si -1.59 -1.57 4.74 1.00", "Si -1.59 -1.57 1.65 1.01", "C 1.17 2.86 1.50 -1.06", "C 1.17 2.86 4.58 -1.06", "C -1.42 2.87 0.09 -1.07", "C -1.42 2.87 3.18 -1.07", "C 2.26 -2.28 1.49 -1.02", "C 2.26 -2.28 4.57 -1.02", "Si 0.32 3.49 6.14 1.08", "Si 0.32 3.49 3.06 1.08"]}}, "run_times": ["r²SCAN relaxations of a clean dipole's atoms and cell, in the DFT code, 3 runs (288 atoms): 276 to 400 s each on 8 vCPUs (AMD EPYC).", "r²SCAN band edges of a clean dipole, in the DFT code, 2 runs (288 atoms): 19 to 28 s each on 16 vCPUs (AMD EPYC).", "r²SCAN band edges of a clean dipole, in the DFT code (288 atoms): 14 s on one H200.", "r²SCAN single point of a clean dipole, with a search for lower electronic states, in the DFT code (288 atoms): 215 s on 8 vCPUs (AMD EPYC).", "HSE06 single point of a clean dipole, with a search for lower electronic states, in the DFT code (288 atoms): 21 s on one H200.", "dielectric-dependent r²SCAN hybrid single point of a clean dipole, with a search for lower electronic states, in the DFT code (288 atoms): 28 s on one H200.", "r²SCAN relaxations of the stacking fault alone, in the DFT code (12 atoms): 22 s on 8 vCPUs (AMD EPYC).", "a search for other forms of the cores, with the learned potential PET-MAD, 2 runs (288 atoms): 438 to 467 s each on 16 vCPUs (Intel Xeon).", "r²SCAN single point of the perfect supercell, with a search for lower electronic states, in the DFT code (288 atoms): 140 s on 8 vCPUs (AMD EPYC).", "HSE06 single point of the perfect supercell, with a search for lower electronic states, in the DFT code (288 atoms): 17 s on one H100.", "dielectric-dependent r²SCAN hybrid single point of the perfect supercell, with a search for lower electronic states, in the DFT code (288 atoms): 25 s on one H200."]}